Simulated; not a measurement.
{"material": "amorphous Ge₂₆S₃₇Se₃₇", "family": "chalcogenide glasses", "design": {"Ge": 26, "As": 0, "Sb": 0, "Si": 0, "Ga": 0, "chalcogens": {"Se": 50, "S": 50}}, "nominal_atomic_percent": {"Ge": 26, "S": 37.0, "Se": 37.0}, "method": "One small cell of this glass, which a learned potential quenched from the melt. r²SCAN-D3 in the DFT code relaxed the atoms without spin, in a cell whose volume the potential had set, and HSE06 was run on the result. A gap lies between a cell's highest filled and lowest empty levels at Γ. The gap without tail states leaves about four orbitals per hundred atoms out of each band. The formation energy is from the elements' crystals, with no correction. The quench is many orders of magnitude faster than any real melt's, and the glass has no hydrogen or pores, so a deposited film may be denser or lighter. This composition may crystallise or unmix when it is really melted. In tests r²SCAN-D3 lowered the potential's resting cells by 20 to 75 meV/atom, so the potential's structures are approximate.", "check_against_measurements": "None of these values has been checked against measurements.", "atoms_in_the_cell": {"Ge": 21, "S": 30, "Se": 30}, "shows_crystalline_order": false, "formation_energy_ev_per_atom": -0.16, "r2scan_gap_ev": 1.047, "r2scan_gap_without_tail_states_ev": 2.014, "hse06_gap_ev": 1.684, "hse06_gap_without_tail_states_ev": 2.676, "relaxation": {"converged": true, "steps": 45, "energy_change_ev": -2.182, "largest_force_left_ev_per_angstrom": 0.029}, "structure_from_the_learned_potential": {"cubic_cell_side_angstrom": 13.736, "positions_angstrom": {"Ge": [[10.366, 6.176, 4.918], [5.937, 13.31, 9.117], [1.359, 0.754, 3.961], [11.967, 4.05, 2.518], [9.182, 4.714, 10.726], [6.832, 12.976, 1.282], [1.571, 2.388, 11.851], [13.022, 0.581, 10.054], [4.879, 12.795, 12.132], [10.435, 7.277, 1.803], [3.789, 5.137, 6.086], [1.276, 3.651, 4.429], [10.46, 11.378, 6.804], [2.567, 13.668, 9.574], [13.237, 11.625, 4.347], [9.558, 8.332, 7.634], [8.755, 8.118, 10.828], [12.351, 0.221, 1.926], [6.057, 6.465, 11.896], [10.727, 2.317, 9.917], [11.356, 10.664, 1.437]], "S": [[6.532, 3.565, 6.976], [7.76, 7.757, 8.854], [1.555, 5.141, 6.058], [4.79, 6.921, 3.464], [11.095, 4.083, 4.574], [11.374, 2.161, 1.47], [11.705, 13.223, 3.951], [10.773, 6.54, 7.09], [0.818, 4.52, 11.873], [3.169, 9.382, 12.902], [2.832, 12.352, 11.362], [6.972, 4.597, 11.07], [10.812, 5.241, 1.01], [6.994, 13.677, 3.413], [3.01, 2.248, 4.095], [4.828, 7.514, 10.323], [6.307, 11.082, 11.819], [9.37, 3.619, 8.761], [5.747, 0.781, 11.014], [2.99, 2.312, 13.603], [4.593, 7.116, 6.755], [2.567, 2.146, 9.877], [7.57, 7.882, 12.698], [12.805, 2.634, 9.19], [9.004, 9.687, 6.006], [4.542, 4.942, 3.958], [13.579, 2.029, 5.008], [4.548, 3.55, 7.469], [0.004, 0.822, 12.175], [4.107, 8.103, 4.996]], "Se": [[11.063, 9.825, 8.916], [8.057, 6.271, 4.409], [2.072, 5.323, 10.262], [8.079, 7.348, 2.289], [0.948, 0.434, 1.65], [10.346, 3.135, 12.088], [7.979, 1.126, 0.426], [10.553, 6.607, 10.944], [0.513, 12.855, 8.72], [4.55, 13.005, 0.722], [0.522, 4.684, 2.427], [4.683, 5.641, 13.648], [4.743, 3.376, 12.81], [11.679, 7.726, 3.742], [9.676, 10.322, 10.772], [4.032, 13.381, 7.74], [1.658, 12.434, 5.02], [2.787, 7.493, 11.2], [7.864, 10.876, 0.894], [11.519, 12.614, 0.134], [12.561, 10.273, 6.134], [10.716, 13.687, 9.984], [6.919, 1.516, 6.18], [11.056, 8.759, 0.062], [13.503, 10.287, 2.409], [6.127, 10.978, 9.621], [4.522, 8.589, 0.511], [7.845, 1.892, 2.68], [7.899, 0.282, 7.966], [9.365, 10.873, 2.748]]}}, "structure_relaxed_by_dft": {"cubic_cell_side_angstrom": 13.736, "positions_angstrom": {"Ge": [[10.418, 6.107, 4.962], [6.099, 13.515, 8.391], [1.542, 0.637, 4.185], [12.3, 4.07, 2.776], [8.572, 4.632, 11.021], [6.883, 12.499, 0.864], [2.108, 2.674, 12.247], [13.231, 1.327, 10.358], [5.058, 12.33, 11.252], [10.787, 7.292, 1.884], [3.929, 5.426, 6.156], [1.518, 3.505, 4.711], [10.189, 11.082, 6.814], [2.816, 0.688, 9.414], [13.3, 11.555, 4.605], [9.159, 8.11, 7.54], [8.248, 8.096, 10.777], [12.524, 0.244, 2.121], [5.523, 6.373, 12.445], [10.496, 2.485, 10.598], [11.419, 10.789, 1.615]], "S": [[6.999, 4.013, 6.48], [7.342, 7.711, 8.764], [1.838, 4.748, 6.535], [4.91, 7.158, 3.554], [11.419, 4.1, 4.837], [11.535, 2.198, 1.741], [11.829, 13.191, 4.133], [10.367, 6.269, 7.199], [1.402, 4.752, 12.824], [2.766, 8.827, 12.493], [2.918, 12.627, 10.701], [6.417, 4.885, 10.852], [11.501, 5.338, 1.096], [6.381, 0.181, 2.544], [3.233, 2.095, 4.297], [4.074, 6.395, 10.455], [5.71, 10.459, 10.229], [8.983, 3.331, 9.232], [6.353, 0.278, 10.573], [3.352, 2.239, 0.341], [4.141, 7.638, 6.548], [3.194, 2.706, 10.323], [6.817, 8.22, 12.457], [12.473, 3.405, 10.049], [8.834, 9.359, 5.816], [4.362, 5.185, 3.949], [13.714, 1.945, 5.116], [5.311, 4.356, 7.576], [0.487, 1.13, 12.338], [3.544, 8.195, 4.641]], "Se": [[10.707, 9.513, 8.907], [8.288, 5.774, 3.938], [0.553, 5.844, 11.16], [8.432, 7.293, 2.156], [1.12, 0.254, 1.898], [9.597, 3.242, 12.653], [8.131, 0.421, 13.446], [9.97, 6.542, 11.184], [0.646, 0.478, 8.514], [4.85, 11.849, 13.546], [0.858, 4.661, 2.762], [5.921, 4.896, 0.634], [5.398, 2.801, 13.5], [11.739, 7.789, 3.978], [9.278, 10.242, 10.636], [4.148, 0.761, 7.478], [1.734, 12.316, 5.304], [2.275, 7.545, 10.652], [7.796, 10.422, 1.599], [11.75, 12.716, 0.268], [12.584, 10.359, 6.466], [11.126, 0.218, 10.456], [6.865, 2.011, 5.552], [11.109, 8.924, 0.184], [13.513, 10.264, 2.635], [6.155, 11.152, 8.164], [3.726, 7.473, 0.117], [8.268, 1.269, 1.948], [7.904, 0.49, 7.009], [9.497, 11.26, 2.989]]}}, "run_times": ["a learned potential's quench at 0.5 K/ps in LAMMPS, 4 melts to a run, 4 runs (400 atoms): 4,132 to 4,246 s each on 4 vCPUs (Intel Xeon).", "a learned potential's quench of 6 small cells in LAMMPS (81 atoms): 238 s on 4 vCPUs (AMD EPYC).", "r²SCAN-D3 relaxation, 6 runs (81 atoms): 104 to 947 s each on 16 vCPUs (AMD EPYC, Intel Xeon).", "r²SCAN-D3 single point, 6 runs (81 atoms): 8 to 13 s each on 16 vCPUs (AMD EPYC, Intel Xeon).", "HSE06 single point, 6 runs (81 atoms): 24 to 53 s each on 16 vCPUs (AMD EPYC, Intel Xeon)."]}